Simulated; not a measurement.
{"film": "amorphous SnO₂", "defect": "one H in an oxygen vacancy", "series": "Single H atoms in oxygen vacancies in amorphous SnO₂, from site to site", "method": "Plane-wave PAW DFT in our DFT code, at the one k-point (¼, ¼, ¼) and at the film's own fixed lattice. r²SCAN found the structures, with the middle of a smooth cutoff at 330 eV in the searches and then at 540 eV. HSE06, DD-PBE0 and HISS are single points at those structures, at 510 eV. DD-PBE0 has 1/ε∞ = 0.259 of exact exchange, by the film's calculated ε∞, and HISS is a double range-separated hybrid. An even number of electrons was relaxed without spin, and then tested for a lower magnetic state in r²SCAN, but in the hybrids only at saddles with a narrow gap. \"HSE06, relaxed\" is no single point, but has each structure converged again in HSE06. At each charge DFT relaxed starting structures about the site, and for a full shell that stayed there a learned potential proposed more. The lowest form at the site was taken, which needn't be the lowest in the cell. Where hops were searched, it then settled, step by step, into any lower minimum that it reaches with its electrons kept, either over less than 0.2 eV or, if that minimum is no hop away, by a way no higher than its lowest hop. Values are for the settled form unless they say otherwise. Only forms with the H on metal were searched, and a hydroxyl beside trapped electrons may lie lower, as one did by 1.1 eV in r²SCAN in a cell of amorphous SnO₂. Further electrons count as the defect's if a metal within 4.2 Å of the H has a good share of them, so their trap may be a new bond beside it. Some starts at −1 moved metals, an O or the H by 1 to 3 Å to make room for one, and how fast such a form arises is unknown. The learned potential followed up only the first round of those starts, and only where that gave a new or lower form. A hop moves an O or H by over 1.5 Å to another site, or changes what an H is bonded to. It keeps any trapped electrons at every minimum and saddle on its way, and in r²SCAN has a barrier back of at least 0.15 eV. Its barrier is r²SCAN's highest saddle over the start, with no zero-point energy or correction for images. Where it has several, those within 0.1 eV of that one were tested too, and some lower ones, as where its prefactor is large. Its rate adds the waiting time over any of them that lengthens the wait by a quarter or more in some method. An untested one may still be the slowest. A rate is along that one way, and counts no time in any minimum but the start. A hop's end may fall further. A single hop may be undone, so these aren't the activation energies of diffusion. Climbing-image nudged elastic bands (NEBs) ran towards the likeliest neighbouring minima. A saddle was sought at each hump, and any that converged was relaxed down both sides, until saddles, or NEBs with no hump, joined the two ends, or a few rounds had run. The lowest hops found are given, with each sort of end in turn. Rates are from harmonic transition-state theory with quantum modes and no thermal expansion, times Skodje and Truhlar's tunnelling factor for a parabolic barrier. A prefactor is one saddle's rate divided by exp(−barrier/kT), so it includes the zero-point energy, which the barrier leaves out. Every method's rate has r²SCAN's prefactor, in which any other mode within 15 cm⁻¹ of zero counts as 15. The modes are the whole cell's, at the lower cutoff. Structures and charges are r²SCAN's. A metal counts as bonded to O and to H within 2.6 and 2.35 Å for Sn. A bond to O is broken or made if it passes that by 0.15 Å on both sides. Coordinates are in Å from the O, the vacant site, the H or the middle of two H.", "film's_making": "The film is modelled by 6 cubic and periodic cells of 156 atoms, with no surface and no hydrogen of their own. They're fully oxidised (Sn at +4), so no cation dopes them, and they have no carriers. A learned potential cooled each from a melt, at 30 K/ps from 1,900 to 700 K, at no pressure. r²SCAN relaxed the cells to zero pressure, though a cube keeps a shear stress, mostly of 1 to 2 GPa, and aged them: it put a vacancy (neutral, and +2) or a proton at each O, or a hydride beside each metal atom, relaxed, undid that and relaxed again, and kept forms that were over 0.04 eV lower with no O–O or metal–metal bond. A wider search can still find lower ones. A sputtered or ALD film isn't made so, and its structure may differ.", "known_errors": "A random sample of defects was repeated, across some tens of amorphous oxides of In or Sn with various other cations. At the same structures, 55 r²SCAN barriers differed in VASP by 0.04 eV (root mean square; 5% of their mean). Against the RPA at the same structures, 227 barriers differed by 14% of their mean in r²SCAN, 8% in HSE06, 7% in DD-PBE0 and 18% in HISS (root mean squares). On average r²SCAN's were 7% lower, and HISS's 7% higher. The following tests are of the same methods in amorphous In–Ga–Zn oxides, and not in this film. At 34 sites r²SCAN's search was repeated with twice the effort and another seed. Of their 50 lowest barriers, 37 stayed within 0.05 eV. The rest moved by a median of 24%, and three several-fold, mostly as the defect began in another form. At the full cutoff and with opposite finite differences, 12 hops' r²SCAN prefactors moved by 0.08 of a decade (root mean square; 20%), but the harmonic approximation itself wasn't tested. Converged again in cells eight times as large, in r²SCAN at the lower cutoff, 61 barriers moved by 0.10 eV (root mean square; 12% of their mean), and most where the defect rearranges the film widely. Nine more had saddles whose filled level lay over r²SCAN's conduction edge or within 0.3 eV of it, and at least four of those ionised. Even with their electrons kept at the defect, the nine fell by 25% on average (17% in HSE06 at those structures), and two by over 75%.", "lab_check": "Nothing that this method gives for defects in this film has been checked against measurements. Against six measured amorphous oxides with Sn or Mg, HSE06's gaps were on average 31% too narrow, and HISS's and DD-PBE0's 12 and 15% off (root mean squares). What follows is of the same method in oxides of In, Ga and Zn alone. We found no measured barrier or rate that is known to be this defect's, so these values are unchecked. Models of films' anneals and transistors' drift that were built on like calculations have missed their tests against measurements.", "cell": {"atoms": "Sn52 O104", "side_Å": 12.71, "film's_density_g/cm³": 6.41}, "site": "cell 3, site 96 (Sn2), an O that was chosen at random, apart from its cell's others", "charges": [{"charge": "+1", "start": {"vacant_O_site_in_the_perfect_film": {"its_metals_(and_how_many_O_each_has)": "Sn at 1.90 Å (5 O), Sn at 1.94 Å (5 O)", "Bader_charge_e": -1.27, "electron's_potential_energy_over_the_mean_at_O_eV": 0.63}, "hydrogen_is": "H on metal", "hydrogen": [{"nearest_O_Å": 2.635, "its_metals": "Sn at 1.77 Å (4 O), Sn at 2.06 Å (4 O)", "Bader_charge_e": -0.39}]}, "search": "36 relaxations at neighbouring places, 28 NEBs and 35 saddles", "hops": [{"hop": "from H on metal to a hydroxyl", "saddles_on_the_way": 1, "H_moves_Å": [2.77], "film's_change": {"furthest_move": "Sn by 0.96 Å", "move_over_0.5_Å": "1 Sn", "bonds_broken": "1 Sn–O"}, "saddle": {"its_unstable_mode_moves_most": "H", "hydrogen": [{"nearest_O_Å": 1.454, "its_metals": "Sn at 1.80 Å (4 O)", "Bader_charge_e": 0.03}], "atoms_within_3.5_Å_of_the_moving_H_xyz": "H 0.00 0.00 0.00; O 0.42 -0.78 -1.16; Sn 0.23 1.09 1.42; Sn -0.32 -2.36 -0.34; O 2.30 0.81 0.88; O -1.80 0.72 -1.93; O 1.16 1.82 -1.81; Sn -0.07 0.46 -2.81; O -1.53 2.01 1.93; O -2.30 -2.36 -0.41; O -3.08 -0.30 1.58; O 1.15 0.84 3.18", "imaginary_wavenumber_cm⁻¹": 780}, "end": {"hydrogen_is": "a hydroxyl", "hydrogen": [{"nearest_O_Å": 0.988, "next_O_Å": 1.85, "between_those_O_Å": 2.77, "nearest_O's_metals": "Sn at 2.08 Å (3 O), Sn at 2.19 Å (5 O)", "Bader_charge_e": 0.62}], "trapped_electrons": {"in_a_bond_or_lone_pair_whose_level_is_mixed_with_r²SCAN's_highest_valence_state,_or_lies_under_it": "Sn with 3 O (and gains 0.73 e), Sn with 4 O (and gains 0.48 e)", "closest_of_those_metals": "Sn–Sn at 2.85 Å, against 3.67 in the perfect film"}}, "end_over_the_start_eV": {"r²SCAN": -0.98, "HSE06": -1.08, "DD-PBE0": -1.08, "HISS": -1.01, "HSE06, relaxed": -1.08}, "barrier_eV": {"r²SCAN": 0.55, "HSE06": 0.54, "DD-PBE0": 0.55, "HISS": 0.69, "HSE06, relaxed": 0.53}, "barrier's_range_across_methods": {"eV": 0.15, "percent_of_their_mean": 27}, "zero-point_change_eV": -0.06, "rates": {"100 °C": {"prefactor_THz": 65.0, "log10_of_the_rate_per_second": {"r²SCAN": 6.4, "HSE06": 6.5, "DD-PBE0": 6.4, "HISS": 4.5, "HSE06, relaxed": 6.6}, "range_in_decades": 2.1, "H's_rate_over_D's": 2.0}, "250 °C": {"prefactor_THz": 38.0, "log10_of_the_rate_per_second": {"r²SCAN": 8.3, "HSE06": 8.4, "DD-PBE0": 8.3, "HISS": 7.0, "HSE06, relaxed": 8.4}, "range_in_decades": 1.5, "H's_rate_over_D's": 1.7}, "400 °C": {"prefactor_THz": 31.0, "log10_of_the_rate_per_second": {"r²SCAN": 9.3, "HSE06": 9.5, "DD-PBE0": 9.4, "HISS": 8.3, "HSE06, relaxed": 9.5}, "range_in_decades": 1.2, "H's_rate_over_D's": 1.5}}}, {"hop": "from H on metal to a hydroxyl", "saddles_on_the_way": 1, "H_moves_Å": [3.38], "film's_change": {"furthest_move": "Sn by 0.42 Å"}, "saddle": {"its_unstable_mode_moves_most": "H", "hydrogen": [{"nearest_O_Å": 1.513, "its_metals": "Sn at 1.88 Å (4 O)", "Bader_charge_e": -0.05}], "atoms_within_3.5_Å_of_the_moving_H_xyz": "H 0.00 0.00 0.00; O -0.33 -0.66 1.32; Sn 0.67 1.70 -0.47; Sn 0.08 -1.43 -2.14; O 1.60 1.59 1.32; O 0.20 -2.56 -0.53; O -2.73 0.43 -0.31; Sn -2.32 -0.61 1.48; Sn 1.07 -2.16 1.54; O -1.10 2.67 -0.14; O 2.71 -0.89 1.03; O 2.65 1.48 -1.06; O 0.95 -0.04 -3.13; O -1.89 -1.57 -2.28", "imaginary_wavenumber_cm⁻¹": 1065}, "end": {"hydrogen_is": "a hydroxyl", "hydrogen": [{"nearest_O_Å": 0.981, "next_O_Å": 2.08, "between_those_O_Å": 2.99, "nearest_O's_metals": "Sn at 2.07 Å (5 O), Sn at 2.15 Å (6 O)", "Bader_charge_e": 0.62}], "trapped_electrons": {"of_the_highest_filled_level": "Sn with 4 O has 18% (and gains 0.72 e), Sn with 4 O has 11% (and gains 0.50 e)", "closest_of_those_metals": "Sn–Sn at 3.06 Å, against 3.67 in the perfect film"}}, "end_over_the_start_eV": {"r²SCAN": -1.04, "HSE06": -1.06, "DD-PBE0": -1.05, "HISS": -0.92, "HSE06, relaxed": -1.07}, "barrier_eV": {"r²SCAN": 0.61, "HSE06": 0.64, "DD-PBE0": 0.65, "HISS": 0.82, "HSE06, relaxed": 0.64}, "barrier's_range_across_methods": {"eV": 0.21, "percent_of_their_mean": 31}, "zero-point_change_eV": -0.06, "rates": {"100 °C": {"prefactor_THz": 180.0, "log10_of_the_rate_per_second": {"r²SCAN": 6.0, "HSE06": 5.6, "DD-PBE0": 5.4, "HISS": 3.2, "HSE06, relaxed": 5.7}, "range_in_decades": 2.8, "H's_rate_over_D's": 2.7}, "250 °C": {"prefactor_THz": 83.0, "log10_of_the_rate_per_second": {"r²SCAN": 8.0, "HSE06": 7.8, "DD-PBE0": 7.6, "HISS": 6.0, "HSE06, relaxed": 7.8}, "range_in_decades": 2.0, "H's_rate_over_D's": 1.9}, "400 °C": {"prefactor_THz": 61.0, "log10_of_the_rate_per_second": {"r²SCAN": 9.2, "HSE06": 9.0, "DD-PBE0": 8.9, "HISS": 7.7, "HSE06, relaxed": 9.0}, "range_in_decades": 1.5, "H's_rate_over_D's": 1.7}}}, {"hop": "H moves among the metals", "saddles_on_the_way": 1, "H_moves_Å": [2.82], "film's_change": {"furthest_move": "O by 2.30 Å", "move_over_0.5_Å": "3 O", "bonds_broken": "1 Sn–O", "bonds_made": "3 Sn–O"}, "saddle": {"its_unstable_mode_moves_most": "H", "hydrogen": [{"nearest_O_Å": 2.348, "its_metals": "Sn at 1.78 Å (4 O)", "Bader_charge_e": -0.35}], "atoms_within_3.5_Å_of_the_moving_H_xyz": "H 0.00 0.00 0.00; Sn -1.03 -0.79 -1.22; O -0.84 1.17 -1.86; Sn -0.44 2.31 -0.05; O 1.54 -0.36 1.83; O -1.14 -2.16 0.25; O 1.52 2.06 -0.42; O -1.55 -0.20 2.25; Sn -0.20 -1.69 2.24; O 0.32 2.10 1.85; Sn 2.31 1.58 1.57; O 2.96 -1.35 -0.78", "imaginary_wavenumber_cm⁻¹": 331}, "end": {"hydrogen_is": "H on metal", "hydrogen": [{"nearest_O_Å": 2.521, "its_metals": "Sn at 1.70 Å (4 O)", "Bader_charge_e": -0.27}]}, "end_over_the_start_eV": {"r²SCAN": -0.03, "HSE06": -0.09, "DD-PBE0": -0.1, "HISS": -0.11, "HSE06, relaxed": -0.11}, "barrier_eV": {"r²SCAN": 0.9, "HSE06": 0.96, "DD-PBE0": 0.96, "HISS": 1.15, "HSE06, relaxed": 0.95}, "barrier's_range_across_methods": {"eV": 0.25, "percent_of_their_mean": 25}, "zero-point_change_eV": -0.05, "rates": {"100 °C": {"prefactor_THz": 52.0, "log10_of_the_rate_per_second": {"r²SCAN": 1.5, "HSE06": 0.8, "DD-PBE0": 0.7, "HISS": -1.8, "HSE06, relaxed": 0.9}, "range_in_decades": 3.3, "H's_rate_over_D's": 1.3}, "250 °C": {"prefactor_THz": 44.0, "log10_of_the_rate_per_second": {"r²SCAN": 5.0, "HSE06": 4.4, "DD-PBE0": 4.4, "HISS": 2.6, "HSE06, relaxed": 4.5}, "range_in_decades": 2.4, "H's_rate_over_D's": 1.3}, "400 °C": {"prefactor_THz": 41.0, "log10_of_the_rate_per_second": {"r²SCAN": 6.9, "HSE06": 6.5, "DD-PBE0": 6.4, "HISS": 5.0, "HSE06, relaxed": 6.5}, "range_in_decades": 1.8, "H's_rate_over_D's": 1.3}}}]}], "note_on_the_runs": "A run of rough relaxations has up to four, with the time of all and the steps of the longest.", "run_times": ["rough r²SCAN relaxations of a search, in our DFT code, 9 runs (156 atoms): 379 to 1,944 s each on 4 vCPUs (AMD EPYC, Intel Xeon).", "rough r²SCAN bands, with their saddles and descents, in our DFT code, 28 runs (156 atoms): 332 to 5,649 s each on 4 vCPUs (AMD EPYC, AMD EPYC 9755, Intel Xeon).", "r²SCAN saddle search and single point, in our DFT code, 3 runs (156 atoms): 171 to 433 s each on 8 vCPUs (AMD EPYC, Intel Xeon).", "single points in HSE06, DD-PBE0, HISS, with the search for lower states, in our DFT code, 6 runs (156 atoms): 35 to 54 s each on one H100.", "HSE06 saddle search and single point, in our DFT code, 3 runs (156 atoms): 27 to 37 s each on one H100.", "r²SCAN relaxation and single point, in our DFT code, 3 runs (156 atoms): 234 to 277 s each on 8 vCPUs (AMD EPYC 9755).", "HSE06 relaxation and single point, in our DFT code, 2 runs (156 atoms): 21 to 23 s each on one H100.", "the whole cell's rough r²SCAN force constants, by finite differences, in our DFT code, 4 runs (156 atoms): 135 to 231 s each on one H100.", "HSE06 relaxation and single point, in our DFT code, with no result as it stopped with an error: 3 s on one H100.", "HSE06 relaxation and single point, in our DFT code (156 atoms): 592 s on 16 vCPUs (Intel Xeon)."]}